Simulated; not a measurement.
{"property": "segregation of a dopant, solute or vacancy to a planar fault", "host": "Ge", "host_structure": "diamond-cubic", "fault": "extrinsic stacking fault on (1 1 1)", "guest": "Se on a site of Ge, neutral", "series": ["Guests on sites of Ge at the extrinsic stacking fault on (1 1 1) in diamond-cubic Ge"], "definition": "A segregation energy is that of the cell with the guest at a site, less that with it at the reference, 11.1 Å from the fault's middle. A negative one means that the fault binds the guest. The record is for this charge alone, which needn't be the stable one.", "method": "r²SCAN in VASP 6.6.1, with plane waves and PAW, in a fixed periodic cell of 168 sites, in which the faults lie 23 Å apart and the guest 13.9 Å from its images. The learned potential PET-MAD, which knows no charge, relaxed 24 starts, with the guest or its neighbours pushed off each site. r²SCAN relaxed every atom, from each ideal site, and from six pushes of the guest or a neighbour, shaken and without symmetry. It took the PAW files Ge and Se, and our own optimiser moved the atoms. Any Bader charges are critic2's, on VASP's grid, and any moments are within the PAW spheres. The plane waves had a cutoff of 350 eV, with Gaussian smearing of 0.01 eV, and energies are taken to zero width. The k-mesh was 2×2×1, shifted off Γ. Each final structure was run with and without spin, unless it had closed shells and a gap of over 0.4 eV, and the lower state kept. HSE06 and PBEsol repeated the main sites as single points on r²SCAN's structures, at 350 and 350 eV. The structures were scaled by 1.004 for PBEsol, which brings the pure host to that functional's own volume. HSE06 began from r²SCAN's spin, at the one k-point (¼, ¼, ¼) and with a coarser grid for the orbitals, and its energies add r²SCAN's change from those to its own mesh and grid. There is no spin–orbit coupling, and no vibration or temperature. Neighbours are listed out to 3.00 Å, or to 1.22 times the nearest one's distance if that is more. The clean fault's and the perfect crystal's values are from smaller cells, with their own meshes and cutoffs.", "known_errors": "No segregation energy has been checked against a measurement. Wider or longer cells moved ten guests' energies by 0.003 eV (3%) on average, and at most by 0.019. A search with about three times the starts, and harder shakes, changed one of 32 cases drawn at random by over 0.01 eV: an interstitial H, by 0.08. None of those guests had a lone pair. Any checks and tests that are quoted were made in another program, our DFT code, on like cells. On 33 cases in semiconductors, the two programs' segregation energies differed on average by 0.005 eV (2%) in r²SCAN and 0.004 (2%) in HSE06, and at most by 0.04 of 1.5 eV.", "doubts": ["Some of these results are doubtful; see the notes after them."], "segregation_energy_on_the_site_nearest_the_fault's_middle_eV": {"r2SCAN": -0.17, "HSE06": -0.187, "PBEsol": -0.141}, "agreement": "The methods agree on the sign. They span 0.046, or 28% of their mean size.", "sites": [{"height_ang": -1.23, "segregation_energy_eV": {"r2SCAN": -0.17, "HSE06": -0.187, "PBEsol": -0.141}, "r2SCAN": {"without_the_guest": {"stacking": "cubic", "neighbours_ang": "4 Ge at 2.459"}, "neighbours_ang": "1 Ge at 2.590, 2 Ge at 2.643, 1 Ge at 2.646", "move_off_the_site_ang": 0.01, "bader_charge_e": -0.5, "gap_on_a_mesh_that_misses_the_band_edges_eV": 0.37}}, {"height_ang": -2.05, "segregation_energy_eV": {"r2SCAN": -0.141, "HSE06": -0.141, "PBEsol": -0.148}, "r2SCAN": {"without_the_guest": {"stacking": "hexagonal", "neighbours_ang": "3 Ge at 2.460, 1 Ge at 2.480"}, "neighbours_ang": "3 Ge at 2.620, 1 Ge at 2.673", "move_off_the_site_ang": 0.02, "bader_charge_e": -0.5, "gap_on_a_mesh_that_misses_the_band_edges_eV": 0.33}}, {"height_ang": -4.53, "segregation_energy_eV": {"r2SCAN": -0.124}, "r2SCAN": {"without_the_guest": {"stacking": "hexagonal", "neighbours_ang": "3 Ge at 2.460, 1 Ge at 2.480"}, "neighbours_ang": "3 Ge at 2.622, 1 Ge at 2.664", "move_off_the_site_ang": 0.01, "bader_charge_e": -0.5, "gap_on_a_mesh_that_misses_the_band_edges_eV": 0.27}}, {"height_ang": -5.35, "segregation_energy_eV": {"r2SCAN": -0.168}, "r2SCAN": {"without_the_guest": {"stacking": "cubic", "neighbours_ang": "4 Ge at 2.460"}, "neighbours_ang": "1 Ge at 2.605, 1 Ge at 2.642, 2 Ge at 2.649", "move_off_the_site_ang": 0.01, "bader_charge_e": -0.5, "gap_on_a_mesh_that_misses_the_band_edges_eV": 0.3}}, {"height_ang": -8.63, "segregation_energy_eV": {"r2SCAN": -0.044}, "r2SCAN": {"without_the_guest": {"stacking": "cubic", "neighbours_ang": "4 Ge at 2.460"}, "neighbours_ang": "3 Ge at 2.626, 1 Ge at 2.630", "move_off_the_site_ang": 0.0, "bader_charge_e": -0.5, "gap_on_a_mesh_that_misses_the_band_edges_eV": 0.3}}, {"height_ang": -11.09, "role": "the reference", "stands_at_eV": 0.0, "r2SCAN": {"without_the_guest": {"stacking": "cubic", "neighbours_ang": "4 Ge at 2.460"}, "neighbours_ang": "3 Ge at 2.627, 1 Ge at 2.632", "move_off_the_site_ang": 0.0, "bader_charge_e": -0.5, "gap_on_a_mesh_that_misses_the_band_edges_eV": 0.23}}], "change_in_the_fault's_energy_for_each_percent_of_those_sites_mJ_per_m2": {"about": "It's an estimate for dilute guests spread at random, with no segregation. One part sums the energies on the 8 atomic planes of Ge nearest the fault, and is uncertain by about 4.0, from the reference alone. The other is from the clean intrinsic fault's energies in our DFT code under biaxial strains of ±2%, as each per cent changes the lattice by +0.17%, taken as alike along all axes.", "r2SCAN": -12.2, "its_parts": {"from_the_sites": -13.8, "from_the_lattice": 1.6}}, "relaxation_volume_at_the_reference_from_the_cell's_pressure_r2SCAN_ang3": 11.7, "clean_fault_r2SCAN": {"energy_mJ_per_m2": 71.8, "expansion_along_the_normal_ang": 0.043, "volume_for_each_site_ang3": 22.95}, "perfect_crystal_r2SCAN": {"space_group": "Fd-3m (227)", "unstrained_cell_to_which_the_indices_refer": {"a_ang": 5.68, "b_ang": 5.68, "c_ang": 5.68, "alpha": 90.0, "beta": 90.0, "gamma": 90.0}, "bulk_modulus_at_fixed_shape_and_sites_GPa": 73, "unstrained_gap_on_its_own_denser_mesh_eV": 0.37}, "structures_r2SCAN": {"about": "The atoms are those nearest the guest, in Å from it, with z along the fault's normal.", "cell_ang": [[12.049, -6.957, 0.0], [0.0, 13.913, 0.0], [0.0, 0.0, 22.998]], "at_a_height_of_-1.23_ang": ["Se 0.000 0.000 0.000", "Ge 0.001 0.000 2.590", "Ge 0.000 2.491 -0.876", "Ge -2.161 -1.249 -0.877", "Ge 2.162 -1.248 -0.877", "Ge 2.034 3.498 0.016", "Ge -2.013 -3.510 0.016", "Ge -4.046 0.009 0.017", "Ge -2.029 1.174 3.299", "Ge 0.004 -2.345 3.298", "Ge 2.032 1.172 3.299", "Ge -2.030 3.502 0.016", "Ge 4.049 0.009 0.015", "Ge 2.020 -3.511 0.015", "Ge -2.029 -1.173 -3.319", "Ge 0.002 2.348 -3.320", "Ge 2.037 -1.175 -3.320", "Ge 0.004 0.000 -4.095"], "at_the_reference": ["Se 0.000 0.000 0.000", "Ge 2.140 1.235 -0.885", "Ge -2.143 1.235 -0.881", "Ge -0.002 -2.476 -0.881", "Ge -0.005 -0.003 2.632", "Ge 2.011 3.503 0.008", "Ge 4.039 -0.011 0.008", "Ge -4.043 -0.012 0.007", "Ge -2.016 3.504 0.007", "Ge 2.027 -3.500 0.008", "Ge -2.032 -3.497 0.007", "Ge 2.012 1.161 -3.316", "Ge -0.004 2.343 3.303", "Ge 2.027 -1.175 3.303", "Ge -2.018 1.160 -3.314", "Ge -0.004 -2.330 -3.314", "Ge -2.034 -1.175 3.304"]}, "notes_on_the_results": {"doubts": ["The two farthest sites differ by 0.044 eV, or 26% of the largest energy near the fault, so the reference is that uncertain."]}, "run_times": ["r²SCAN relaxation of the perfect crystal, in VASP (2 atoms): 169 s on 16 vCPUs (AMD EPYC).", "r²SCAN relaxation of a fault, with single points of it and of the perfect crystal, in VASP (14 atoms): 325 s on 32 vCPUs (AMD EPYC).", "a search of a guest's sites and forms on the learned potential PET-MAD (168 atoms): 72 s on 16 vCPUs (AMD EPYC).", "r²SCAN runs of the wide cell without a guest, in VASP, 2 runs (168 atoms): 480 to 1,621 s each on 32 vCPUs (AMD EPYC).", "r²SCAN relaxation and single point of a guest at one site, in VASP, 42 runs (168 atoms): 1,372 to 3,804 s each on 32 vCPUs (AMD EPYC, Intel Xeon).", "HSE06 single points on r²SCAN's structures, in VASP, 3 runs (168 atoms): 1,399 to 2,387 s each on 32 vCPUs (AMD EPYC).", "PBEsol search for the perfect crystal's volume, in VASP (2 atoms): 15 s on 16 vCPUs (AMD EPYC).", "PBEsol single points on r²SCAN's structures, in VASP, 3 runs (168 atoms): 643 to 924 s each on 32 vCPUs (AMD EPYC)."]}